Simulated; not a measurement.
{"formula": "Mn4NiAl5", "space_group": "P4/mmm", "property": "altermagnetism and spin splitting", "method": {"name": "r²SCAN", "program": "dft", "known_error": "Its classing of a given order agreed with a second analysis for all 137 antiferromagnets in our tests, so it is as sure as the calculated order and structure."}, "notes": ["The remaining notes are on the crystal's structure and ground state.", "r²SCAN can give a metal moments that are too large, or that the real one lacks, and can choose the wrong order.", "r²SCAN's large moments on Mn made several metals' volumes over 5% too large in our tests."], "values": {"is_altermagnet": false, "largest_spin_moment_within_a_sphere_μB": 3.14}, "structure": {"cell": {"a": 2.789, "c": 17.241}, "sites": [["Mn", "2g", 0, 0, 0.1899], ["Mn", "2g", 0, 0, 0.3968], ["Ni", "1a", 0, 0, 0], ["Al", "1d", 0.5, 0.5, 0.5], ["Al", "2h", 0.5, 0.5, 0.0868], ["Al", "2h", 0.5, 0.5, 0.2935]], "relaxed_in": "r²SCAN", "starting_structure": "a guess, made by putting other elements into another crystal's structure, and relaxing or resizing it with learned potentials"}, "ground_state": {"method": "r²SCAN", "program": "dft", "energy_above_hull_meV_per_atom": 5, "magnetic_order": "antiferromagnetic"}, "notes_on_the_results": {"notes": ["In the calculated order, spins are parallel out to 2.79 Å, and opposed in all of the Mn2–Mn2 pairs at 3.56 Å and in all of the Mn1–Mn2 pairs at 3.57 Å. An element's sites are numbered as they come in the structure. The real crystal's pattern can be another.", "It isn't an altermagnet, since a translation takes one spin's atoms to the other's, which makes the two spins' bands the same at every k-point. None of the orders that were searched is one."]}}